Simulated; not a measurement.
{"reaction": "Al(CH3)2Cl + F → Al(CH2)(CH3)Cl + HF", "what": "Abstraction in the gas: F takes H from C.", "about": "One reaction of two uncharged molecules in the gas. The first is a precursor for atomic layer or chemical vapour deposition, a fragment of one or the product of its earlier exchanges, and the other a co-reactant, etchant, by-product or radical that it may meet. Such reactions run where doses overlap, and are only analogues of those on a surface. The reaction was listed by rule, so the same pair may react faster in another way, and its molecules may never have been made. Each is taken as a monomer, though some, such as BH3 and many of Al's, dimerise. Formulas show which atoms are joined, and no multiple bonds.", "method": {"program": "PySCF 2.15.1, in Gaussian basis sets with density fitting. Elements beyond Kr have scalar-relativistic core potentials, and lighter ones no relativity.", "search": "The learned potential OrbMol-v2 searched each molecule's shapes, conformers and spins. It sought the path from random guesses with the bonds half made, and by drawing the free molecules together, and followed each saddle down on both sides. Isomers of one complex are taken to interconvert freely.", "structures": "The lowest few forms of each molecule and the lowest path's saddles were relaxed in ωB97X-D3(BJ), in def2-TZVP with def2-SVP on C and H. So were that path's intermediates, and the reactants' complex and the deepest one where the potential binds them by over 34 kJ/mol, in one whole spin. That functional also gave the harmonic vibrations (by finite differences), the dipoles, the Mayer bond orders and the Hirshfeld charges, whose free atoms are spherical, spin-restricted Hartree–Fock ones.", "energies": "Single points on those structures in def2-TZVPD, with no counterpoise correction. ωB97M-V is the main method, and each molecule has the spin that is lowest in it. Open shells are unrestricted, and so is a singlet saddle, pair's complex or molecule with a partly filled d shell, where ωB97X-D3(BJ) finds that lower. Those states were tested for stability only in that functional, from which the others start. The d⁰ molecules of Cr, Ru and Os were tested too, unless a doubt says otherwise, but are taken as open shells only where all four functionals prefer that by 8 kJ/mol or more, since exact exchange favours it. Other singlet molecules are restricted and untested. r²SCAN has no exact exchange, and usually puts barriers too low. Spin–orbit coupling is left out, but for the levels of free O, OH and halogen atoms, which are from separate first-order PBE0 runs in our DFT code.", "CCSD(T)": "On restricted Hartree–Fock orbitals with a frozen core, in def2-TZVPP, plus MP2's change on going to def2-QZVPP. It isn't extrapolated to a complete basis. Transition metals' outer s and p shells, and the d shells of Ga to Br and In to I, are correlated in these valence bases with no counterpoise correction, which overbinds their saddles and complexes (by up to 26 kJ/mol, or 39%, in a few tests in MP2).", "thermal_terms": "Ideal gases at 1 bar, of rigid rotors with unscaled harmonic vibrations, each in one conformer. The entropy of modes under about 100 cm⁻¹ is damped by Grimme's formula. All the methods share these terms.", "rates": "Transition-state theory from the free reactants over each saddle, with Eckart's tunnelling. That is in series with their meeting, as hard spheres 5 Å across, and with the products' parting, by detailed balance with such a meeting (or for a single product, with its falling apart at kT/h). They're forward rates, in the limit of high pressure, with any complex in a steady state. An error of 10 kJ/mol changes one eightfold at 300 °C. The shared entropies' error can be tenfold too, and isn't in the spread."}, "known_errors": ["Against measurements on small molecules, ωB97M-V missed three of our five marks. Its reaction enthalpies are off by 7 kJ/mol on average (8%) in 27 cases with no transition metal, which passed, and by 20 (24%) in 14 with one, which missed. Its 16 rates of abstraction are off threefold on average, which passed. Its 12 other rates are off twentyfold, and their changes between like cases by 106%, which missed. The worst are its only two of transition metals: Ti(NMe2)4 with NH3 is ten million times too slow, for no known reason, and Fe(CO)4 with H2, which changes spin, 20,000 times too fast. Its 20 activation energies are off by 7 kJ/mol (42%), which missed. In that order CCSD(T), which lacks that Ti case, is off by 6%, 16%, elevenfold, eightfold and 21%. Four more cases have no calculated rate. Nearly all the rates are of silanes and germanes, and none is of Mo, W, Ru, Rh or Ir, nor of an exchange between centres, a silylation, an addition to an oxo or a transfer of O.", "In 47 random cases with a rate, most of them small, a separate search from other random starts gave one over ten times higher in 1 (2%), by 300,000 times, and over ten times lower in 2.", "DFT refines only the potential's lowest saddle for a stage, unless that fails. "], "molecules": {"Al(CH3)2Cl": {"spin": "singlet", "reacting_bonds": ["C–H 1.10 Å, order 0.93"], "charges_e": ["Al +0.58", "C -0.31"], "dipole_D": 2.18, "symmetry_number": 2}, "F": {"spin": "doublet", "dipole_D": 0.0, "symmetry_number": 1}, "Al(CH2)(CH3)Cl": {"spin": "doublet", "charges_e": ["Al +0.55"], "dipole_D": 2.24, "symmetry_number": 1}, "HF": {"spin": "singlet", "reacting_bonds": ["F–H 0.93 Å, order 0.97"], "charges_e": ["F -0.22"], "dipole_D": 1.9, "symmetry_number": 1}}, "reaction_enthalpy_at_298_K_kJ_mol": {"ωB97M-V": -146.7, "PW6B95-D3(BJ)": -146.2, "PBE0-D3(BJ)": -146.6, "r²SCAN-D4": -158.4, "CCSD(T)": -155.2, "range": "12.2 kJ/mol, 8% of their mean size", "signs": "agree"}, "of_which_zero_point_kJ_mol": -8.1, "reaction_entropy_at_298_K_J_mol_K": 14.5, "ωB97M-V_reaction_free_energy_at_1_bar_kJ_mol": {"100 °C": -152.5, "200 °C": -154.6, "300 °C": -156.9, "400 °C": -159.2}, "paths": [{"whole_spin": "doublet", "tries": 312, "path": "The lowest found. A lower one may exist.", "stages": [{"saddle_between": "the reactants' complex and the products' complex, by descents in DFT", "imaginary_mode_cm-1": "319i", "enthalpy_over_the_free_reactants_at_298_K_kJ_mol": {"ωB97M-V": -180.4, "PW6B95-D3(BJ)": -181.1, "PBE0-D3(BJ)": -185.7, "r²SCAN-D4": -207.7, "CCSD(T)": -184.2, "range": "27.3 kJ/mol, 15% of their mean size", "signs": "agree"}, "of_which_zero_point_kJ_mol": -5.9, "entropy_at_298_K_J_mol_K": -128.7, "parting": ["C–H 1.65 Å, order 0.29"], "forming": ["F–H 1.04 Å, order 0.64"], "other_bonds_between_the_two": ["Al–F 1.97 Å, order 0.44"], "charge_on_the_first_reactants_atoms_e": 0.11, "spin_on_them": 0.94, "structure_Å": "Al 0.00 0.00 0.00; C 0.71 1.80 0.04; H 1.14 2.09 -0.92; H -0.07 2.53 0.30; H 1.50 1.89 0.81; C -0.89 -0.71 -1.66; H -0.93 -0.15 -2.61; H -1.66 -1.49 -1.63; H 0.62 -1.29 -1.34; Cl -0.75 -0.92 1.75; F 1.41 -1.21 -0.66"}], "lowest_complexes_found": [{"what": "the reactants' complex", "enthalpy_over_the_free_reactants_at_298_K_kJ_mol": {"ωB97M-V": -337.3, "PW6B95-D3(BJ)": -344.5, "PBE0-D3(BJ)": -337.5, "r²SCAN-D4": -365.0, "range": "27.7 kJ/mol, 8% of their mean size", "signs": "agree"}, "entropy_at_298_K_J_mol_K": -105.9, "parting": ["C–H 1.09 Å, order 0.94"], "forming": ["F–H 2.92 Å, order 0.00"], "other_bonds_between_the_two": ["Al–F 1.66 Å, order 1.07"], "charge_on_the_first_reactants_atoms_e": 0.32, "spin_on_them": 0.98}]}], "rates": {"°C": [100, 200, 300, 400], "log10_rate_constant_cm3_per_molecule_and_s": {"ωB97M-V": [-9.3, -9.2, -9.2, -9.1], "PW6B95-D3(BJ)": [-9.3, -9.2, -9.2, -9.1], "PBE0-D3(BJ)": [-9.3, -9.2, -9.2, -9.1], "r²SCAN-D4": [-9.3, -9.2, -9.2, -9.1], "CCSD(T)": [-9.3, -9.2, -9.2, -9.1], "range": [0.0, 0.0, 0.0, 0.0]}, "ωB97M-V_log10_chance_per_collision": [0.0, 0.0, 0.0, 0.0], "ωB97M-V_limited_at_300_°C_by": "the reactants' meeting, so this is only a ceiling, and the need to line up can make the real rate far lower", "ωB97M-V_tunnelling_factor_at_the_highest_saddle": [1.0, 1.0, 1.0, 1.0]}, "doubts": ["Some of these results are doubtful; see the notes after them."], "notes_on_the_results": {"doubts": ["Its highest saddle lies below the free reactants in electronic energy, where transition-state theory overstates the rate. No barrier was sought on the way into the complex before it.", "At 100 °C and 1 bar a complex's free energy in ωB97M-V is 145 kJ/mol under both the free reactants' and the products'. So once collisions have cooled it the pair can be held there, and the products may come far more slowly than this rate, which counts only free reactants."]}, "run_times": ["search over shapes, conformers and spins, with the learned potential OrbMol-v2, 3 runs (2 to 10 atoms): 12 to 28 s each on 4 vCPUs (AMD EPYC).", "ωB97X-D3(BJ) relaxations and vibrations, and single points in four functionals, in PySCF, 4 runs (1 to 10 atoms): 7 to 287 s each on 4 vCPUs (AMD EPYC, Intel Xeon).", "search for a reaction's path, with the learned potential OrbMol-v2, 2 runs (11 atoms): 119 to 595 s each on 16 vCPUs (AMD EPYC, Intel Xeon).", "ωB97X-D3(BJ) saddle search and vibrations, and single points in four functionals, in PySCF (11 atoms): 1,194 s on 8 vCPUs (AMD EPYC).", "ωB97X-D3(BJ) relaxation of a complex, its vibrations, and single points in four functionals, in PySCF (11 atoms): 495 s on 8 vCPUs (AMD EPYC).", "CCSD(T) in a triple-zeta basis, and MP2 in that and a quadruple-zeta one, in PySCF (11 atoms): 2,588 s on 16 vCPUs (AMD EPYC).", "CCSD(T) in a triple-zeta basis, and MP2 in that and a quadruple-zeta one, in PySCF, 2 runs (9 to 10 atoms): 167 to 431 s each on 8 vCPUs (AMD EPYC).", "CCSD(T) in a triple-zeta basis, and MP2 in that and a quadruple-zeta one, in PySCF, 2 runs (1 to 2 atoms): 4 to 5 s each on 4 vCPUs (AMD EPYC, Intel Xeon)."]}